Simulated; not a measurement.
{"material": "P-3m1 PtS₂(0001) on I4₁/a BaAu₂O₄(100)", "family": "junctions of semiconductors and insulators", "design": {"substrate": "BaAu2O4", "film": "PtS2", "fit": 1}, "method": "One abrupt interface between two stoichiometric slabs in vacuum, at 0 K, with the film strained to the substrate. Indices are on the axes of each space group's standard setting. Each crystal was relaxed beforehand in r²SCAN+rVV10 in VASP. The learned potential PET-MAD ranked its faces and endings, and with D3 chose the arrangement, and but for magnetic metals and some other magnets set the film's thinning and inner displacements and each slab's far face, which DFT holds as they are. r²SCAN+rVV10 in our DFT code (PAW, 480 eV, dipole correction) relaxed up to 6 Å on each side of the interface, and the same atoms of each slab alone, for up to three pairs of endings. The values are those of the pair with the highest work of separation less the cost of its two cuts, which is the potential's less what the bare slabs gain in DFT. Band edges are those of the unstrained bulk crystals in HSE06, plus any spin–orbit shift from r²SCAN in VASP, lined up by the atoms' potentials in each slab's middle, and followed to the interface along any field there.", "check_against_measurements": {"summary": "The valence offsets were compared with published measurements on 103 pairs, whatever face was measured, and the conduction offsets on 40, many of them derived from measured gaps. They were 0.91 and 0.93 eV off (root mean square). Half of the valence offsets were within 0.38 eV, but 19 missed by over 1 eV, and the worst by 3.9 eV. Sorted afterwards, those with a face that is said to be made neutral by a partly filled plane, or with a warning of a field, did no better than predicting no change, and those with a gap of over 6 eV were about 1.2 eV off. The work and the dipole are unchecked. About a fifth of the library was added after this comparison: most of its magnets, ordered alloys and semimetals, every crystal of over 24 atoms, and those with Pr, Nd or a noble gas.", "properties": {"valence offset": {"bar": "missed, with a mean error in a change of 0.92 eV, against a bar of 0.35 and 1.76 for predicting no change", "least_change_taken_as_resolved": "0.95 eV"}, "conduction offset": {"bar": "missed, with a mean error in a change of 0.70 eV, against a bar of 0.35 and 1.42 for predicting no change", "least_change_taken_as_resolved": "0.95 eV"}}}, "known_limit": "Our DFT code often warns that a k-mesh, which is shifted off Γ, lacks the crystal's symmetry. For 107 bulk crystals with that warning, the HSE06 gaps were within 0.1 eV of VASP's. Its effect on the slabs is untested.", "warnings": ["Nothing tests how far the two crystals would react in time, or whether this interface could be grown. Other faces, endings or oxygen contents can give very different values."], "caution": "Some of these results are doubtful; see the notes after them.", "substrate": {"formula": "BaAu2O4", "space_group": "I4_1/a", "lattice_lengths_A": [6.426, 6.426, 10.284], "face": "(100)", "cells_in_the_ending": 1, "outer_planes_before_relaxing": "AuO₂, O₂ at 0.8 Å, Ba₂Au₂ at 1.7 Å, O₂ at 2.7 Å (the cut goes through a plane of Au₂O₄, and leaves it partly filled, with AuO₂)", "on_the_relaxed_bare_face": "each element's outermost atom lies at a depth of 0.0 Å for Au, 0.0 Å for O and 1.3 Å for Ba", "hse06_gap_eV": 3.01, "r2scan_rvv10_gap_without_spin_orbit_coupling_eV": 1.83, "spin_orbit_coupling_included": true, "bare_ionisation_energy_eV": 6.91, "bare_electron_affinity_eV": 3.91}, "film": {"formula": "PtS2", "space_group": "P-3m1", "lattice_lengths_A": [3.556, 3.556, 5.094], "face": "(0001)", "cells_in_the_ending": 1, "outer_planes_before_relaxing": "S, Pt at 1.2 Å, S at 2.5 Å", "on_the_relaxed_bare_face": "each element's outermost atom lies at a depth of 0.0 Å for S and 1.2 Å for Pt", "note": "The lattice lengths are the unstrained crystal's, and the bare levels the strained film's.", "hse06_gap_eV": 1.2, "r2scan_rvv10_gap_without_spin_orbit_coupling_eV": 0.73, "spin_orbit_coupling_included": true, "bare_ionisation_energy_eV": 5.98, "bare_electron_affinity_eV": 4.78}, "fit": "6 cells of PtS₂(0001) on 1 of BaAu₂O₄(100), with [1-100] along [010], in 66.1 Å² and 174 atoms; the film is strained by +4.3% and −3.6% in the plane and +0.0% along its normal", "values": {"valence_offset_eV": 1.45, "conduction_offset_eV": -0.35, "work_of_separation_J_per_m2": 1.1, "shortest_distance_across_A": 1.56, "interface_dipole_eV": 0.52, "alignment": "straddling (type I), with the lower conduction edge in PtS₂ and the higher valence edge in PtS₂"}, "standard_errors": {"valence_offset_eV": 0.1, "conduction_offset_eV": 0.1, "interface_dipole_eV": 0.1}, "definitions": {"valence_offset_eV": "The film's valence edge less the substrate's.", "conduction_offset_eV": "The film's conduction edge less the substrate's.", "work_of_separation_J_per_m2": "The energy to part the interface into two relaxed slabs, with the film still strained.", "shortest_distance_across_A": "The shortest distance between an atom of the substrate and one of the film.", "interface_dipole_eV": "How far joining raises the film's levels against the substrate's, from where a common vacuum level puts them.", "standard_errors": "Rough allowances for tied endings, a field in a slab, charge in r²SCAN's bands or a semimetal's gap on the k-mesh. They aren't statistical, and leave out the method's own error."}, "search": ["the learned potential PET-MAD, with D3's dispersion, relaxed 48 placings of 3 pairs of endings, and has a work of separation of 1.07 J/m² for this one", "BaAu₂O₄ ends, before relaxing and in one cell of its face, in AuO₂, O₂ at 0.8 Å, Ba₂Au₂ at 1.7 Å, O₂ at 2.7 Å (the cut goes through a plane of Au₂O₄, and leaves it partly filled, with AuO₂)", "PtS₂ ends, before relaxing and in one cell of its face, in S, Pt at 1.2 Å, S at 2.5 Å"], "other_endings": ["in the same DFT with BaAu₂O₄ ending in another arrangement of the same planes, which ranks 0.30 J/m² behind: valence offset +0.89 eV, conduction offset −0.92 eV, dipole −0.08 eV and work of separation 0.83 J/m², with a bare ionisation energy of 6.94 eV for BaAu₂O₄ and S–O nearest across (its joined cell's furthest atom, of O, moved 1.38 Å; less sure, for a field in a slab, next to no gap in the joined cell, states deep in a bare slab's gap, a rearranged joined cell and the start of a reaction or of mixing)", "in the same DFT with BaAu₂O₄ ending in O, AuO₂ at 0.7 Å, O at 1.3 Å, Ba₂Au₂ at 2.3 Å (the cut goes through a plane of O₂, and leaves it partly filled, with O), which ranks 0.58 J/m² behind: valence offset +0.68 eV, conduction offset −1.13 eV, dipole −0.67 eV and work of separation 0.60 J/m², with a bare ionisation energy of 7.32 eV for BaAu₂O₄ and S–O nearest across (its joined cell's furthest atom, of O, moved 1.03 Å; less sure, for a field in a slab, next to no gap in the joined cell, states deep in a bare slab's gap and a rearranged bare slab)"], "bonding": "shortest distance across 1.56 Å (S–O, the film's atom first); contacts within 1.17 times their covalent radii and 0.7 Å of both atoms' shortest: S–O 3.0 per nm² at 1.56–1.60 Å, S–Au 1.5 per nm² at 2.26 Å, S–Ba 1.5 per nm² at 3.24 Å", "structure": {"cell_A": [[6.426, 0.0, 0.0], [0.0, 10.284, 0.0], [0.0, 0.0, 57.6]], "symbols": "O O Au O O Ba Ba Au Au O O O O Au Au O O O O Ba Ba Au Au O O O O Au Au O O O O Ba Ba Au Au O O O O Au Au O O O O Ba Ba Au Au O O O O Au Au O O O O Ba Ba Au Au O O O O Au Au O O O O Ba Ba Au Au O O Au O O S Pt S S Pt S S Pt S S Pt S S Pt S S Pt S S Pt S S Pt S S Pt S S Pt S S Pt S S Pt S S Pt S S Pt S S Pt S S Pt S S Pt S S Pt S S Pt S S Pt S S Pt S S Pt S S Pt S S Pt S S Pt S S Pt S S Pt S S Pt S S Pt S S Pt S", "substrate_atoms": 84, "positions_from_the_learned_potential_A": [[4.45, 7.69, 7.03], [1.67, 10.25, 7.16], [6.34, 7.29, 7.13], [1.77, 7.36, 7.71], [4.47, 0.34, 7.76], [0.03, 1.73, 8.04], [3.27, 5.44, 8.52], [1.53, 9.11, 8.69], [4.47, 8.9, 8.65], [1.47, 0.51, 9.77], [4.62, 7.2, 9.76], [2.29, 3.1, 9.99], [5.47, 4.66, 10.0], [3.23, 1.34, 10.18], [6.41, 6.41, 10.21], [4.17, 9.87, 10.38], [0.97, 8.14, 10.4], [4.98, 2.15, 10.7], [1.74, 5.59, 10.75], [3.17, 7.73, 11.84], [6.38, 0.01, 11.82], [4.84, 3.86, 11.73], [1.61, 3.85, 11.73], [4.71, 5.62, 12.71], [1.49, 2.09, 12.71], [5.48, 8.19, 13.26], [2.27, 9.8, 13.26], [0.0, 6.43, 13.37], [3.21, 1.29, 13.37], [0.95, 4.66, 13.49], [4.16, 3.05, 13.49], [1.72, 7.23, 14.03], [4.93, 0.48, 14.03], [6.43, 2.57, 14.98], [3.21, 5.14, 14.98], [1.61, 9.0, 14.98], [4.82, 9.0, 14.98], [1.49, 0.48, 15.93], [4.71, 7.23, 15.93], [2.27, 3.05, 16.47], [5.48, 4.66, 16.47], [3.21, 1.29, 16.59], [0.0, 6.43, 16.59], [4.16, 9.8, 16.7], [0.95, 8.19, 16.7], [4.93, 2.09, 17.25], [1.72, 5.62, 17.25], [3.21, 7.71, 18.19], [0.0, 0.0, 18.19], [4.82, 3.86, 18.19], [1.61, 3.86, 18.19], [4.71, 5.62, 19.14], [1.49, 2.09, 19.14], [5.48, 8.19, 19.69], [2.27, 9.8, 19.69], [0.0, 6.43, 19.8], [3.21, 1.29, 19.8], [0.95, 4.66, 19.91], [4.16, 3.05, 19.91], [1.72, 7.23, 20.46], [4.93, 0.48, 20.46], [0.01, 2.55, 21.36], [3.23, 5.18, 21.34], [1.62, 9.0, 21.42], [4.82, 8.99, 21.41], [1.51, 0.46, 22.4], [4.7, 7.26, 22.41], [2.35, 3.06, 22.79], [5.55, 4.67, 22.79], [3.26, 1.27, 22.99], [0.01, 6.45, 23.01], [4.17, 9.77, 23.16], [0.94, 8.22, 23.17], [5.0, 2.07, 23.64], [1.76, 5.65, 23.58], [3.18, 7.53, 24.68], [6.36, 0.09, 24.59], [4.91, 3.95, 24.5], [1.71, 3.85, 24.48], [4.73, 5.74, 25.21], [1.52, 1.99, 25.15], [2.97, 0.81, 25.98], [1.19, 5.05, 26.2], [4.38, 3.03, 26.31], [0.32, 3.31, 50.57], [5.62, 1.6, 49.33], [1.28, 1.6, 48.12], [0.08, 3.31, 45.51], [5.39, 1.6, 44.29], [1.07, 1.6, 43.06], [0.08, 3.31, 40.41], [5.39, 1.6, 39.19], [1.07, 1.6, 37.97], [0.08, 3.31, 35.32], [5.39, 1.6, 34.1], [1.07, 1.6, 32.87], [6.3, 3.36, 30.21], [5.17, 1.6, 29.09], [0.76, 1.53, 27.87], [0.32, 6.74, 50.57], [5.62, 5.03, 49.33], [1.28, 5.02, 48.12], [0.08, 6.74, 45.51], [5.39, 5.03, 44.29], [1.07, 5.02, 43.06], [0.08, 6.74, 40.41], [5.39, 5.03, 39.19], [1.07, 5.02, 37.97], [0.08, 6.74, 35.32], [5.39, 5.03, 34.1], [1.07, 5.02, 32.87], [6.33, 6.73, 30.17], [5.2, 5.04, 28.89], [0.94, 5.01, 27.72], [3.53, 5.02, 50.57], [2.41, 3.31, 49.33], [4.5, 3.31, 48.12], [3.29, 5.03, 45.51], [2.18, 3.31, 44.29], [4.28, 3.31, 43.06], [3.29, 5.03, 40.41], [2.18, 3.31, 39.19], [4.28, 3.31, 37.97], [3.29, 5.03, 35.32], [2.18, 3.31, 34.1], [4.28, 3.31, 32.87], [3.1, 5.02, 30.16], [1.95, 3.29, 28.95], [4.13, 3.29, 27.82], [0.32, 10.17, 50.57], [5.62, 8.45, 49.33], [1.28, 8.45, 48.12], [0.08, 10.17, 45.51], [5.39, 8.45, 44.29], [1.07, 8.45, 43.06], [0.08, 10.17, 40.41], [5.39, 8.45, 39.19], [1.07, 8.45, 37.97], [0.08, 10.17, 35.32], [5.39, 8.45, 34.1], [1.07, 8.45, 32.87], [6.29, 10.13, 30.29], [5.19, 8.44, 28.98], [0.86, 8.48, 27.74], [3.53, 8.45, 50.57], [2.41, 6.74, 49.33], [4.5, 6.74, 48.12], [3.29, 8.45, 45.51], [2.18, 6.74, 44.29], [4.28, 6.74, 43.06], [3.29, 8.45, 40.41], [2.18, 6.74, 39.19], [4.28, 6.74, 37.97], [3.29, 8.45, 35.32], [2.18, 6.74, 34.1], [4.28, 6.74, 32.87], [3.12, 8.42, 30.23], [2.01, 6.74, 28.94], [4.07, 6.78, 27.72], [3.53, 1.6, 50.57], [2.41, 10.17, 49.33], [4.5, 10.17, 48.12], [3.29, 1.6, 45.51], [2.18, 10.17, 44.29], [4.28, 10.17, 43.06], [3.29, 1.6, 40.41], [2.18, 10.17, 39.19], [4.28, 10.17, 37.97], [3.29, 1.6, 35.32], [2.18, 10.17, 34.1], [4.28, 10.17, 32.87], [3.03, 1.61, 30.29], [1.93, 10.15, 29.08], [4.0, 10.21, 27.82]], "relaxed_positions_A": [[4.45, 7.69, 7.03], [1.67, 10.25, 7.16], [6.34, 7.29, 7.13], [1.77, 7.36, 7.71], [4.47, 0.34, 7.76], [0.03, 1.73, 8.04], [3.27, 5.44, 8.52], [1.53, 9.11, 8.69], [4.47, 8.9, 8.65], [1.47, 0.51, 9.77], [4.62, 7.2, 9.76], [2.29, 3.1, 9.99], [5.47, 4.66, 10.0], [3.23, 1.34, 10.18], [6.41, 6.41, 10.21], [4.17, 9.87, 10.38], [0.97, 8.14, 10.4], [4.98, 2.15, 10.7], [1.74, 5.59, 10.75], [3.17, 7.73, 11.84], [6.38, 0.01, 11.82], [4.84, 3.86, 11.73], [1.61, 3.85, 11.73], [4.71, 5.62, 12.71], [1.49, 2.09, 12.71], [5.48, 8.19, 13.26], [2.27, 9.8, 13.26], [0.0, 6.43, 13.37], [3.21, 1.29, 13.37], [0.95, 4.66, 13.49], [4.16, 3.05, 13.49], [1.72, 7.23, 14.03], [4.93, 0.48, 14.03], [6.43, 2.57, 14.98], [3.21, 5.14, 14.98], [1.61, 9.0, 14.98], [4.82, 9.0, 14.98], [1.49, 0.48, 15.93], [4.71, 7.23, 15.93], [2.27, 3.05, 16.47], [5.48, 4.66, 16.47], [3.21, 1.29, 16.59], [0.0, 6.43, 16.59], [4.16, 9.8, 16.7], [0.95, 8.19, 16.7], [4.93, 2.09, 17.25], [1.72, 5.62, 17.25], [3.21, 7.71, 18.19], [0.0, 0.0, 18.19], [4.82, 3.86, 18.19], [1.61, 3.86, 18.19], [4.71, 5.62, 19.14], [1.49, 2.09, 19.14], [5.48, 8.19, 19.69], [2.27, 9.8, 19.69], [0.0, 6.43, 19.8], [3.21, 1.29, 19.8], [0.95, 4.66, 19.91], [4.16, 3.05, 19.91], [1.72, 7.23, 20.46], [4.93, 0.48, 20.46], [0.03, 2.56, 21.35], [3.23, 5.16, 21.33], [1.63, 9.0, 21.42], [4.84, 9.0, 21.41], [1.55, 0.46, 22.41], [4.73, 7.26, 22.39], [2.37, 3.05, 22.81], [5.5, 4.71, 22.75], [3.3, 1.27, 23.0], [0.03, 6.45, 23.0], [4.22, 9.78, 23.16], [0.99, 8.22, 23.18], [5.06, 2.05, 23.6], [1.78, 5.66, 23.58], [3.26, 7.49, 24.62], [6.41, 0.11, 24.59], [5.04, 3.9, 24.49], [1.77, 3.87, 24.5], [4.81, 5.66, 25.26], [1.58, 2.05, 25.22], [3.0, 0.88, 26.02], [1.32, 5.04, 26.21], [5.07, 2.92, 26.29], [0.14, 3.25, 50.52], [5.45, 1.54, 49.29], [1.11, 1.54, 48.07], [-0.09, 3.25, 45.46], [5.22, 1.54, 44.24], [0.9, 1.54, 43.02], [-0.09, 3.25, 40.37], [5.22, 1.54, 39.15], [0.9, 1.54, 37.92], [-0.09, 3.25, 35.27], [5.22, 1.54, 34.05], [0.9, 1.54, 32.83], [5.96, 3.32, 30.24], [5.0, 1.56, 29.05], [0.63, 1.45, 27.87], [0.14, 6.68, 50.52], [5.45, 4.97, 49.29], [1.11, 4.97, 48.07], [-0.09, 6.68, 45.46], [5.22, 4.97, 44.24], [0.9, 4.97, 43.02], [-0.09, 6.68, 40.37], [5.22, 4.97, 39.15], [0.9, 4.97, 37.92], [-0.09, 6.68, 35.27], [5.22, 4.97, 34.05], [0.9, 4.97, 32.83], [6.18, 6.66, 30.16], [5.03, 4.98, 28.87], [0.86, 4.9, 27.7], [3.36, 4.97, 50.52], [2.24, 3.25, 49.29], [4.33, 3.25, 48.07], [3.12, 4.97, 45.46], [2.01, 3.25, 44.24], [4.11, 3.25, 43.02], [3.12, 4.97, 40.37], [2.01, 3.25, 39.15], [4.11, 3.25, 37.92], [3.12, 4.97, 35.27], [2.01, 3.25, 34.05], [4.11, 3.25, 32.83], [2.95, 4.88, 30.08], [1.75, 3.2, 29.01], [4.14, 3.24, 27.55], [0.14, 10.11, 50.52], [5.45, 8.4, 49.29], [1.11, 8.4, 48.07], [-0.09, 10.11, 45.46], [5.22, 8.4, 44.24], [0.9, 8.39, 43.02], [-0.09, 10.11, 40.37], [5.22, 8.4, 39.15], [0.9, 8.39, 37.92], [-0.09, 10.11, 35.27], [5.22, 8.4, 34.05], [0.9, 8.39, 32.83], [6.12, 10.09, 30.27], [5.06, 8.37, 28.97], [0.73, 8.4, 27.73], [3.36, 8.4, 50.52], [2.24, 6.68, 49.29], [4.33, 6.68, 48.07], [3.12, 8.4, 45.46], [2.01, 6.68, 44.24], [4.11, 6.68, 43.02], [3.12, 8.4, 40.37], [2.01, 6.68, 39.15], [4.11, 6.68, 37.92], [3.12, 8.4, 35.27], [2.01, 6.68, 34.05], [4.11, 6.68, 32.83], [2.99, 8.33, 30.22], [1.87, 6.64, 28.92], [3.95, 6.71, 27.69], [3.36, 1.54, 50.52], [2.24, 10.11, 49.29], [4.33, 10.11, 48.07], [3.12, 1.54, 45.46], [2.01, 10.11, 44.24], [4.11, 10.11, 43.02], [3.12, 1.54, 40.37], [2.01, 10.11, 39.15], [4.11, 10.11, 37.92], [3.12, 1.54, 35.27], [2.01, 10.11, 34.05], [4.11, 10.11, 32.83], [2.88, 1.56, 30.26], [1.79, 10.07, 29.09], [3.87, 10.14, 27.83]], "largest_force_eV_per_A": 0.071}, "notes_on_the_results": {"warnings": ["The slab of BaAu₂O₄ carries a field, by which its levels are put 0.65 eV lower at the interface than in its middle. The values are less sure for that.", "Alone, the slab of BaAu₂O₄ has states deep in its gap, as a face that isn't fully reconstructed does. Its bare levels, the dipole and the work may therefore be far from a real surface's, and so may the line-up where the crystals hardly bond.", "The joined cell has next to no gap in r²SCAN, so the offsets depend on how the states there are filled.", "The crystals have begun to react or mix, and the values include that. These atoms have lost at least half of their shortest bonds to their own crystal, and are bonded to the other: 1 Au of BaAu₂O₄ (from O to S) and 1 O of BaAu₂O₄ (from Au to S).", "Alone, the slab of BaAu₂O₄ has rearranged, moving an atom of O by 1.2 Å, much as in the joined cell. Its bare levels are that slab's, and the work is measured against it."]}, "run_times": ["structure search with the learned potential PET-MAD and D3 (174 atoms): 567 s on 16 vCPUs (Intel Xeon).", "r²SCAN+rVV10 potentials and edges of a bulk crystal in our DFT code, 2 runs (3 to 14 atoms): 4 to 7 s each on 16 vCPUs (AMD EPYC).", "HSE06 band edges of a bulk crystal in our DFT code, 2 runs (3 to 14 atoms): 6 to 18 s each on 16 vCPUs (Intel Xeon).", "r²SCAN+rVV10 relaxation of a slab in our DFT code, 7 runs (84 to 174 atoms): 83 to 3,615 s each on 16 vCPUs (AMD EPYC, Intel Xeon).", "r²SCAN+rVV10 single point of a slab in our DFT code, 7 runs (84 to 174 atoms): 45 to 351 s each on 16 vCPUs (AMD EPYC, Intel Xeon)."]}